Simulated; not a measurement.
{"series": "Ru in place of Al at the dislocations of Al", "what_changes": "the dislocation", "about": "These values are gathered from the members' own records, and the series may have further members that aren't given here. A pair of members is compared in the methods that have both. The methods disagree on it if two put it in opposite orders, each by more than any stated margin, and it's otherwise too close to tell if one is within that margin. Signs are counted likewise. A percentage is null where the mean size is within the margin. Agreement between methods doesn't show that they're right.", "quantities": [{"quantity": "the binding energy at the best place found, in eV (positive for attraction)", "methods_and_checks": ["Plane-wave PAW DFT, on periodic arrays of dislocations 1 to 4 nm apart. PBEsol relaxed the structures, or RPBE those of Fe, Co and Ni, and the other methods are single points. This kind of calculation narrowly missed its check against measurements. r²SCAN gave 9 of 13 bindings within a factor of 1.5 (median error 18%), while H in Al, N in Fe, O in Ta and Ag in Al were 36 to 70% too weak. Differences between like cases had 13 of 16 signs right, but a median error of 53%, where 50% was allowed. That covers only the hosts Al, Fe, Ni, Cu, Ag, Ta and W."], "members": [{"member": "1/2⟨110⟩ 60° dislocation", "PBEsol": 0.25, "r²SCAN": 0.21, "RPBE": 0.24}, {"member": "1/2⟨110⟩ edge dislocation", "note": "Its record lists doubts.", "PBEsol": 0.21, "r²SCAN": 0.18, "RPBE": 0.19}], "agreement": {"margin": 0.03, "all methods": {"on_each_member's_sign": {"agree": 2, "disagree": 0}, "on_each_pair's_order": {"agree": 0, "disagree": 0, "too_close_to_tell": 1}}, "r²SCAN against PBEsol": {"on_each_member's_sign": {"agree": 2, "disagree": 0}, "on_each_pair's_order": {"agree": 0, "disagree": 0, "too_close_to_tell": 1}, "mean_difference": -0.035, "mean_absolute_difference_as_percent_of_the_mean_size": 15.2, "mean_absolute_difference_in_changes_between_members_as_percent_of_their_mean_size": 25.0}, "RPBE against PBEsol": {"on_each_member's_sign": {"agree": 2, "disagree": 0}, "on_each_pair's_order": {"agree": 1, "disagree": 0}, "mean_difference": -0.015, "mean_absolute_difference_as_percent_of_the_mean_size": 6.5, "mean_absolute_difference_in_changes_between_members_as_percent_of_their_mean_size": 25.0}}}]}